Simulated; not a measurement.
{"property": "energy of slip along a plane", "host": "RuAl", "host_structure": "B2", "slip": "slip by [0 0 1] on (1 1 0)", "condition": "+3% of normal strain", "series": ["The slip by [0 0 1] on (1 1 0) in B2 RuAl, by normal strain"], "definition": "It's the generalised stacking-fault energy: the excess over the perfect crystal, for each unit of area, as the crystal above a plane slips on that below. Its highest value is the unstable fault energy, and isn't a dislocation's Peierls barrier. On the straight path the atoms and the cell relax only along the normal. Its second half mirrors its first. On the free path they also relax sideways, at right angles to the vector. No atom relaxes along the vector, and the plane keeps its smallest cell, so a lower route may exist. The strain lies along the normal, with the plane's lattice held. Every functional's energy is at r²SCAN's constant normal stress, and counts the work done against that, which is most of the strain's effect, so their agreement on it says little.", "method": "r²SCAN, with plane waves and PAW, in a leaning periodic cell of 20 atoms with no vacuum, and one slip plane in its 22 Å. The learned potential PET-MAD mapped 121 shifts, up to 1.0 Å to either side of the straight path, in the unstrained neutral crystal. Its lowest route gave the free path's starts. The plane waves faded out smoothly about a cutoff of 450 eV, with Gaussian smearing of 0.2 eV, and energies are taken to zero width. It was relaxed on 11×8×2 k-points, and its energy is on 19×13×2. The DFT code's search for lower electronic states ran on each final structure, and included magnetic ones. PBEsol, RPBE and LDA repeated the highest points as single points on r²SCAN's structures, at 360, 360 and 360 eV. The structures were scaled by 0.998 for PBEsol, 1.013 for RPBE and 0.990 for LDA, which brings the pure host to that functional's own volume. There is no spin–orbit coupling, and no vibration or temperature. Neighbours are listed out to 3.15 Å, or to 1.22 times the nearest one's distance if that is more.", "known_errors": "The energy of slip hasn't been checked against measurements. Cells half as long again moved six curves' tops by 0.3% on average. A search on a wider grid, with about four times the points, found no lower unbroken path for any of 20 curves drawn at random. The effect of strain or of carriers hasn't been checked against measurements.", "doubts": ["Some of these results are doubtful; see the notes after them."], "geometry_r2SCAN": {"vector_in_the_printed_cells_ang": [-2.983, 0.0, 0.0], "its_length_ang": 2.983, "gap_between_the_atomic_planes_ang": 2.173}, "straight_path": {"highest_energy_mJ_per_m2": {"r2SCAN": 793, "PBEsol": 906, "RPBE": 730, "LDA": 933}, "agreement": "The methods agree on the sign. They span 203, or 24% of their mean size.", "its_share_of_the_vector": 0.38, "steepest_slope_r2SCAN_GPa": 13.43, "curve_r2SCAN": {"share_of_the_vector": [0.1, 0.2, 0.3, 0.38, 0.4, 0.5], "energy_mJ_per_m2": [214, 594, 767, 793, 793, 789], "restoring_stress_GPa": [12.34, 10.74, 2.94, 0.25, -0.02, 0.0], "expansion_along_the_normal_ang": [0.05, 0.15, 0.27, 0.31, 0.32, 0.34], "largest_moment_muB": [0.0, 0.2, 0.45, 0.48, 0.48, 0.47], "shortest_distance_across_the_plane_ang": ["Ru–Al 2.53", "Ru–Al 2.52", "Al–Ru 2.53", "Ru–Al 2.52", "Ru–Al 2.52", "Ru–Al 2.51"]}, "at_the_highest_point_r2SCAN": {"on_the_coarser_mesh_mJ_per_m2": 802, "nearest_inequivalent_atoms": [{"element": "Ru", "height_ang": -3.28, "neighbours_ang": "2 Al at 2.520, 4 Al at 2.584, 2 Al at 2.636, 2 Ru at 2.983, 2 Ru at 3.006, 2 Ru at 3.144", "bader_charge_e": -2.33, "moment_muB": 0.04}, {"element": "Al", "height_ang": -3.24, "neighbours_ang": "4 Ru at 2.584, 2 Ru at 2.643, 2 Ru at 2.734, 2 Al at 2.901, 2 Al at 2.983, 2 Al at 3.058", "bader_charge_e": 2.05, "moment_muB": -0.0}, {"element": "Al", "height_ang": -1.25, "neighbours_ang": "3 Ru at 2.520, 4 Ru at 2.601, 2 Al at 2.901, 2 Al at 2.983", "bader_charge_e": 1.94, "moment_muB": -0.0}, {"element": "Ru", "height_ang": -0.95, "neighbours_ang": "1 Al at 2.521, 4 Al at 2.601, 2 Al at 2.734, 2 Ru at 2.983, 2 Ru at 3.144", "bader_charge_e": -1.66, "moment_muB": 0.48}, {"element": "Ru", "height_ang": 1.25, "neighbours_ang": "1 Al at 2.521, 4 Al at 2.601, 2 Al at 2.734, 2 Ru at 2.983, 2 Ru at 3.144", "bader_charge_e": -1.66, "moment_muB": 0.48}, {"element": "Al", "height_ang": 1.55, "neighbours_ang": "3 Ru at 2.520, 4 Ru at 2.601, 2 Al at 2.901, 2 Al at 2.983", "bader_charge_e": 1.94, "moment_muB": -0.0}], "cell_ang": [[2.983, 0.0, 0.0], [0.0, 4.219, 0.0], [-1.134, 0.0, 22.039]], "atoms_ang": ["Ru 0.000 2.109 1.048", "Al 1.492 0.000 1.034", "Ru 0.000 0.000 3.203", "Al 1.492 2.109 3.231", "Ru 0.000 2.109 5.405", "Al 1.492 0.000 5.373", "Ru 0.000 0.000 7.547", "Al 1.492 2.109 7.587", "Ru 0.000 2.109 9.879", "Al 1.492 0.000 9.579", "Ru 1.850 0.000 12.074", "Al 0.358 2.109 12.374", "Ru 1.850 2.109 14.405", "Al 0.358 0.000 14.365", "Ru 1.850 0.000 16.547", "Al 0.358 2.109 16.579", "Ru 1.850 2.109 18.749", "Al 0.358 0.000 18.721", "Ru 1.850 0.000 20.905", "Al 0.358 2.109 20.918"]}}, "free_path": "It leapt 1.4 Å sideways between two points, past a ridge that wasn't calculated, so it gives no barrier.", "perfect_crystal_r2SCAN": {"space_group": "Pm-3m (221)", "unstrained_cell_to_which_the_indices_refer": {"a_ang": 2.983, "b_ang": 2.983, "c_ang": 2.983, "alpha": 90.0, "beta": 90.0, "gamma": 90.0}, "bulk_modulus_at_fixed_shape_and_sites_GPa": 220, "stress_xx_yy_zz_GPa_tension_positive": [4.2, 3.1, 10.4], "atoms": [{"element": "Ru", "neighbours_ang": "4 Al at 2.584, 4 Al at 2.635, 2 Ru at 2.983, 4 Ru at 3.028", "bader_charge_e": -2.06}, {"element": "Al", "neighbours_ang": "4 Ru at 2.584, 4 Ru at 2.635, 2 Al at 2.983, 4 Al at 3.028", "bader_charge_e": 2.06}]}, "notes_on_the_results": {"doubts": ["r²SCAN gave atoms moments of up to 0.48 μB, though the host isn't a magnet. It tends to overstate metals' magnetism."]}, "run_times": ["r²SCAN relaxation of the perfect crystal, in the DFT code (2 atoms): 15 s on 8 vCPUs (AMD EPYC).", "a search of paths of slip on the learned potential PET-MAD (12 atoms): 22 s on 16 vCPUs (AMD EPYC).", "r²SCAN single points of the perfect crystal, in the DFT code (20 atoms): 535 s on 8 vCPUs (Intel Xeon).", "r²SCAN relaxations and single points along a slip, in the DFT code, 4 runs (20 atoms): 427 to 7,035 s each on 16 vCPUs (Intel Xeon, Intel Xeon 6975P-C).", "PBEsol search for the perfect crystal's volume, in the DFT code (2 atoms): 6 s on 8 vCPUs (AMD EPYC).", "PBEsol single points on r²SCAN's structures, in the DFT code (20 atoms): 119 s on 16 vCPUs (Intel Xeon).", "RPBE search for the perfect crystal's volume, in the DFT code (2 atoms): 9 s on 8 vCPUs (AMD EPYC).", "RPBE single points on r²SCAN's structures, in the DFT code (20 atoms): 167 s on 16 vCPUs (Intel Xeon).", "LDA search for the perfect crystal's volume, in the DFT code (2 atoms): 6 s on 8 vCPUs (AMD EPYC).", "LDA single points on r²SCAN's structures, in the DFT code (20 atoms): 88 s on 16 vCPUs (AMD EPYC)."]}